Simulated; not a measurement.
{"material": "P6₃/mmc Hf(0001) on I4/mmm Ba₂SnO₄(001)", "family": "metals on semiconductors and insulators", "design": {"substrate": "Ba2SnO4", "film": "Hf", "fit": 1}, "method": "One abrupt interface between two stoichiometric slabs in vacuum, at 0 K, with the film strained to the substrate. Indices are on the axes of each space group's standard setting. Each crystal was relaxed beforehand in r²SCAN+rVV10 in VASP. The learned potential PET-MAD ranked its faces and endings, and with D3 chose the arrangement, and but for magnetic metals and some other magnets set the film's thinning and inner displacements and each slab's far face, which DFT holds as they are. r²SCAN+rVV10 in our DFT code (PAW, 480 eV, dipole correction) relaxed up to 6 Å on each side of the interface, and the same atoms of each slab alone, for up to three pairs of endings. The values are those of the pair with the highest work of separation less the cost of its two cuts, which is the potential's less what the bare slabs gain in DFT. Band edges are those of the unstrained bulk crystals in HSE06, plus any spin–orbit shift from r²SCAN in VASP, lined up by the atoms' potentials in each slab's middle, and followed to the interface along any field there.", "check_against_measurements": {"summary": "The barriers were compared with published measurements on 249 pairs, whatever face was measured and with a pair's two barriers related by its measured gap, and were 0.45 eV off for electrons and 0.53 for holes (root mean square), with the largest misses on wide gaps. Their differences between two substrates under one metal beat predicting none, though for electrons only narrowly without the gaps of over 5 eV, but those between two metals on one substrate didn't: they were 0.44 eV off against 0.38, though 70% of those measured at 0.2 eV or more had the right sign. The works were compared with those of 62 pairs, mostly from liquid drops on ceramics or glass and then raised by 28% (the median by which the solid metals' calculated surface energies exceed their liquids' measured surface tensions), and were 0.76 J/m² too high on average, most of all on nitrides, SiC and diamond, and their differences were worse than predicting none (1.04 against 0.54 J/m²). The dipole is unchecked. Where two metals' barriers were calculated to differ by 0.65 eV or more, the measured difference was typically a third of that, so a ranking of metals is the calculation's, and may not hold in real contacts. The 25 electron barriers that were calculated at 0.6 eV or less, with 1.5 eV or more for holes, were 0.5 eV too low on average. About a fifth of the library was added after this comparison: most of its magnets, ordered alloys and semimetals, every crystal of over 24 atoms, and those with Pr, Nd or a noble gas. Eleven electron barriers with those metals, seven of them Cr's, were then 0.77 eV off, or 0.43 without Cr on BN, which was 2.2 eV too low. Three more were stopped unfinished.", "properties": {"electron barrier": {"bar": "missed, with an error in a change of substrate of 0.63 eV, against a bar of 0.40 and 1.31 for predicting no change", "least_change_taken_as_resolved": "0.65 eV"}, "hole barrier": {"bar": "missed, with an error in a change of substrate of 0.80 eV, against a bar of 0.40 and 1.71 for predicting no change", "least_change_taken_as_resolved": "0.8 eV"}}, "failed": {"a barrier's change between two metals on one substrate": "an error of 0.44 eV, against a bar of 0.40 and 0.38 for predicting no change", "work of separation": "an error in a change of 1.04 J/m², against a bar of 0.45 and 0.54 for predicting no change"}}, "known_limit": "Against measurements of liquid metals on crystals with a gap, this method's works of separation did worse than predicting no change. They are those of ideal, clean faces, and can be many times the measured ones, above all on diamond, SiC and nitrides. Our DFT code often warns that a k-mesh, which is shifted off Γ, lacks the crystal's symmetry. For 107 bulk crystals with that warning, the HSE06 gaps were within 0.1 eV of VASP's. Its effect on the slabs is untested.", "warnings": ["Nothing tests how far the two crystals would react in time, or whether this interface could be grown. Other faces, endings or oxygen contents can give very different values."], "caution": "Some of these results are doubtful; see the notes after them.", "substrate": {"formula": "Ba2SnO4", "space_group": "I4/mmm", "lattice_lengths_A": [4.144, 4.144, 13.277], "face": "(001)", "cells_in_the_ending": 1, "outer_planes_before_relaxing": "BaO, SnO₂ at 2.1 Å", "on_the_relaxed_bare_face": "each element's outermost atom lies at a depth of 0.0 Å for O, 0.1 Å for Ba and 2.0 Å for Sn", "hse06_gap_eV": 4.42, "r2scan_rvv10_gap_without_spin_orbit_coupling_eV": 3.47, "spin_orbit_coupling_included": true, "bare_ionisation_energy_eV": 4.86, "bare_electron_affinity_eV": 0.44}, "film": {"formula": "Hf", "space_group": "P6_3/mmc", "lattice_lengths_A": [3.183, 3.183, 5.022], "face": "(0001)", "cells_in_the_ending": 1, "outer_planes_before_relaxing": "Hf, Hf at 2.5 Å", "note": "The lattice lengths are the unstrained crystal's, and the bare levels the strained film's.", "bare_work_function_eV": 4.64}, "fit": "12 cells of Hf(0001) on 6 of Ba₂SnO₄(001), with [11-20] along [2-10], in 103.0 Å² and 186 atoms; the film is strained by +2.4% and −4.4% in the plane and +0.1% along its normal", "values": {"electron_barrier_eV": 0.21, "hole_barrier_eV": 4.22, "work_of_separation_J_per_m2": 1.11, "shortest_distance_across_A": 2.03, "interface_dipole_eV": 4.0}, "standard_errors": {}, "definitions": {"electron_barrier_eV": "The substrate's conduction edge less the Fermi level.", "hole_barrier_eV": "The Fermi level less the substrate's valence edge.", "work_of_separation_J_per_m2": "The energy to part the interface into two relaxed slabs, with the film still strained.", "shortest_distance_across_A": "The shortest distance between an atom of the substrate and one of the film.", "interface_dipole_eV": "How far joining raises the film's levels against the substrate's, from where a common vacuum level puts them."}, "search": ["the learned potential PET-MAD, with D3's dispersion, relaxed 32 placings, and has a work of separation of 1.43 J/m² for this one", "Ba₂SnO₄ ends, before relaxing and in one cell of its face, in BaO, SnO₂ at 2.1 Å", "Hf ends, before relaxing and in one cell of its face, in Hf, Hf at 2.5 Å"], "other_endings": [], "bonding": "shortest distance across 2.03 Å (Hf–O, the film's atom first); contacts within 1.17 times their covalent radii and 0.7 Å of both atoms' shortest: Hf–O 4.9 per nm² at 2.03–2.07 Å, Hf–Ba 7.8 per nm² at 3.21–3.99 Å", "structure": {"cell_A": [[4.144, 8.288, 0.0], [-8.288, 8.288, 0.0], [0.0, 0.0, 44.8]], "symbols": "O Ba Sn O O Ba O O Ba Sn O O Ba O O Ba Sn O O Ba O O Ba Sn O O Ba O O Ba Sn O O Ba O O Ba Sn O O Ba O O Ba Sn O O Ba O O Ba Sn O O Ba O O Ba Sn O O Ba O O Ba Sn O O Ba O O Ba Sn O O Ba O O Ba Sn O O Ba O O Ba Sn O O Ba O O Ba Sn O O Ba O O Ba Sn O O Ba O O Ba Sn O O Ba O O Ba Sn O O Ba O O Ba Sn O O Ba O Hf Hf Hf Hf Hf Hf Hf Hf Hf Hf Hf Hf Hf Hf Hf Hf Hf Hf Hf Hf Hf Hf Hf Hf Hf Hf Hf Hf Hf Hf Hf Hf Hf Hf Hf Hf Hf Hf Hf Hf Hf Hf Hf Hf Hf Hf Hf Hf Hf Hf Hf Hf Hf Hf Hf Hf Hf Hf Hf Hf", "substrate_atoms": 126, "positions_from_the_learned_potential_A": [[-0.0, 12.43, 7.2], [-2.07, 6.22, 7.3], [-0.0, 12.43, 9.24], [-2.07, 4.14, 9.24], [-4.15, 6.22, 9.25], [-2.08, 6.22, 11.19], [-4.14, 4.15, 11.31], [-2.07, 6.22, 13.81], [-4.14, 4.14, 13.93], [-2.07, 6.22, 15.88], [-4.14, 6.22, 15.88], [-2.07, 4.14, 15.88], [-0.0, 8.29, 17.83], [-2.07, 6.22, 17.95], [-4.16, 4.21, 20.44], [-2.05, 6.23, 20.52], [-4.14, 4.18, 22.45], [-2.02, 4.16, 22.47], [-4.12, 6.27, 22.59], [-2.1, 6.08, 24.49], [0.04, 8.49, 24.78], [-4.15, 8.29, 7.2], [-2.07, 10.36, 7.3], [-4.15, 8.29, 9.24], [-2.07, 8.29, 9.24], [-4.15, 10.36, 9.25], [-2.08, 10.36, 11.19], [-4.14, 8.29, 11.31], [-2.07, 10.36, 13.81], [-4.14, 8.29, 13.93], [-2.07, 10.36, 15.88], [-4.14, 10.36, 15.88], [-2.07, 8.29, 15.88], [-0.0, 12.43, 17.83], [-2.07, 10.36, 17.95], [-4.18, 8.32, 20.52], [-2.09, 10.36, 20.51], [-4.1, 8.3, 22.56], [-2.04, 8.29, 22.59], [-4.14, 10.35, 22.58], [-1.96, 10.48, 24.34], [-4.14, 4.16, 24.45], [-4.15, 12.43, 7.2], [-6.22, 6.22, 7.3], [-4.15, 12.43, 9.24], [-2.07, 12.43, 9.24], [-4.15, 14.5, 9.25], [-2.08, 14.5, 11.19], [-4.14, 12.44, 11.31], [-6.22, 6.22, 13.81], [-4.14, 12.43, 13.93], [-6.22, 6.22, 15.88], [-4.14, 14.5, 15.88], [-2.07, 12.43, 15.88], [-4.14, 8.29, 17.83], [-6.22, 6.22, 17.95], [-4.21, 12.48, 20.52], [-6.23, 6.24, 20.55], [-4.17, 12.43, 22.56], [-2.12, 12.48, 22.53], [-4.15, 14.49, 22.83], [-1.98, 14.4, 24.56], [-3.86, 8.37, 24.83], [4.14, 8.29, 7.2], [-6.22, 10.36, 7.3], [4.14, 8.29, 9.24], [-6.22, 8.29, 9.24], [-0.0, 2.07, 9.25], [-6.22, 10.36, 11.19], [-0.0, 0.0, 11.31], [-6.22, 10.36, 13.81], [-8.29, 8.29, 13.93], [-6.22, 10.36, 15.88], [0.0, 2.07, 15.88], [-6.22, 8.29, 15.88], [-4.14, 12.43, 17.83], [-6.22, 10.36, 17.95], [-4.1, 16.48, 20.56], [-6.21, 10.34, 20.53], [4.12, 8.26, 22.61], [-6.21, 8.21, 22.77], [0.01, 2.04, 22.53], [-6.22, 10.23, 24.41], [-4.25, 12.23, 24.8], [-0.0, 4.15, 7.2], [2.07, 6.22, 7.3], [-0.0, 4.14, 9.24], [2.07, 4.14, 9.24], [-0.0, 6.22, 9.25], [2.07, 6.22, 11.19], [-0.0, 4.15, 11.31], [2.07, 6.22, 13.81], [0.0, 4.14, 13.93], [2.07, 6.22, 15.88], [0.0, 6.22, 15.88], [-6.22, 12.43, 15.88], [4.14, 8.29, 17.83], [2.07, 6.22, 17.95], [0.08, 4.18, 20.49], [2.07, 6.2, 20.53], [0.03, 4.12, 22.53], [-6.22, 12.41, 22.66], [0.01, 6.2, 22.75], [2.03, 6.2, 24.55], [3.87, 8.48, 24.83], [-0.0, 8.29, 7.2], [-2.07, 2.07, 7.3], [-0.0, 8.29, 9.24], [2.07, 8.29, 9.24], [-0.0, 10.36, 9.25], [2.07, 10.36, 11.19], [-0.0, 8.29, 11.31], [-2.07, 2.07, 13.81], [0.0, 8.29, 13.93], [-2.07, 2.07, 15.88], [0.0, 10.36, 15.88], [2.07, 8.29, 15.88], [-0.0, 4.14, 17.83], [-2.07, 2.07, 17.95], [0.01, 8.17, 20.48], [2.09, 10.34, 20.51], [0.0, 8.27, 22.52], [2.06, 8.27, 22.59], [0.0, 10.34, 22.4], [-2.18, 2.2, 24.32], [0.06, 3.94, 24.76], [0.43, 3.38, 37.6], [0.24, 5.19, 35.17], [0.44, 3.38, 32.61], [0.22, 5.21, 30.12], [0.25, 3.68, 26.77], [-1.3, 6.15, 37.6], [-1.49, 7.96, 35.17], [-1.29, 6.14, 32.61], [-1.53, 8.06, 29.96], [-1.37, 6.08, 27.8], [-3.02, 8.91, 37.6], [-3.22, 10.72, 35.17], [-3.01, 8.9, 32.61], [-3.4, 10.61, 29.93], [-3.43, 8.64, 26.81], [-4.75, 11.67, 37.6], [-4.94, 13.48, 35.17], [-4.74, 11.67, 32.61], [-4.87, 13.46, 30.14], [-4.5, 11.96, 26.8], [3.19, 8.91, 37.6], [-1.14, 2.43, 35.17], [3.2, 8.9, 32.61], [-1.02, 2.39, 29.97], [3.54, 8.71, 26.82], [-2.68, 3.38, 37.6], [-2.87, 5.19, 35.17], [-2.67, 3.38, 32.61], [-2.85, 5.13, 30.18], [-2.7, 3.23, 27.72], [-4.4, 6.15, 37.6], [-4.6, 7.96, 35.17], [-4.4, 6.14, 32.61], [-4.58, 7.83, 30.04], [-4.34, 5.87, 27.8], [-6.13, 8.91, 37.6], [-6.32, 10.72, 35.17], [-6.12, 8.9, 32.61], [-6.36, 10.89, 30.17], [-6.15, 9.22, 27.87], [1.81, 6.15, 37.6], [1.62, 7.96, 35.17], [1.82, 6.14, 32.61], [1.57, 8.06, 29.97], [1.89, 6.1, 27.81], [0.08, 8.91, 37.6], [-0.11, 10.72, 35.17], [0.09, 8.9, 32.61], [-0.09, 10.66, 30.14], [0.05, 8.61, 26.79], [-1.64, 11.67, 37.6], [-1.83, 13.48, 35.17], [-1.63, 11.67, 32.61], [-1.81, 13.37, 30.16], [-1.62, 11.36, 27.74], [-3.37, 14.43, 37.6], [-7.71, 7.96, 35.17], [-3.36, 14.43, 32.61], [-7.76, 7.99, 30.08], [-3.22, 14.49, 27.84]], "relaxed_positions_A": [[-0.0, 12.43, 7.2], [-2.07, 6.22, 7.3], [-0.0, 12.43, 9.24], [-2.07, 4.14, 9.24], [-4.15, 6.22, 9.25], [-2.08, 6.22, 11.19], [-4.14, 4.15, 11.31], [-2.07, 6.22, 13.81], [-4.14, 4.14, 13.93], [-2.07, 6.22, 15.88], [-4.14, 6.22, 15.88], [-2.07, 4.14, 15.88], [0.0, 8.29, 17.83], [-2.07, 6.22, 17.95], [-4.16, 4.21, 20.38], [-2.03, 6.25, 20.57], [-4.14, 4.2, 22.4], [-2.02, 4.15, 22.43], [-4.11, 6.28, 22.49], [-2.1, 6.1, 24.51], [0.0, 8.5, 24.81], [-4.15, 8.29, 7.2], [-2.07, 10.36, 7.3], [-4.15, 8.29, 9.24], [-2.07, 8.29, 9.24], [-4.15, 10.36, 9.25], [-2.08, 10.36, 11.19], [-4.14, 8.29, 11.31], [-2.07, 10.36, 13.81], [-4.14, 8.29, 13.93], [-2.07, 10.36, 15.88], [-4.14, 10.36, 15.88], [-2.07, 8.29, 15.88], [0.0, 12.43, 17.83], [-2.07, 10.36, 17.95], [-4.17, 8.36, 20.47], [-2.1, 10.37, 20.56], [-4.09, 8.31, 22.56], [-2.03, 8.32, 22.54], [-4.14, 10.37, 22.56], [-1.94, 10.54, 24.39], [-4.14, 4.21, 24.39], [-4.15, 12.43, 7.2], [-6.22, 6.22, 7.3], [-4.15, 12.43, 9.24], [-2.07, 12.43, 9.24], [-4.15, 14.5, 9.25], [-2.08, 14.5, 11.19], [-4.14, 12.44, 11.31], [-6.22, 6.22, 13.81], [-4.14, 12.43, 13.93], [-6.22, 6.22, 15.88], [-4.14, 14.5, 15.88], [-2.07, 12.43, 15.88], [-4.14, 8.29, 17.83], [-6.22, 6.22, 17.95], [-4.22, 12.48, 20.47], [-6.24, 6.27, 20.6], [-4.17, 12.44, 22.56], [-2.12, 12.49, 22.46], [-4.16, 14.5, 22.76], [-1.98, 14.41, 24.55], [-3.81, 8.37, 24.85], [4.14, 8.29, 7.2], [-6.22, 10.36, 7.3], [4.14, 8.29, 9.24], [-6.22, 8.29, 9.24], [-0.0, 2.07, 9.25], [-6.22, 10.36, 11.19], [-0.0, 0.0, 11.31], [-6.22, 10.36, 13.81], [-8.29, 8.29, 13.93], [-6.22, 10.36, 15.88], [0.0, 2.07, 15.88], [-6.22, 8.29, 15.88], [-4.14, 12.43, 17.83], [-6.22, 10.36, 17.95], [-4.12, 16.52, 20.51], [-6.21, 10.35, 20.59], [4.11, 8.28, 22.61], [-6.2, 8.24, 22.71], [0.01, 2.06, 22.51], [-6.21, 10.22, 24.45], [-4.26, 12.24, 24.85], [-0.0, 4.15, 7.2], [2.07, 6.22, 7.3], [-0.0, 4.14, 9.24], [2.07, 4.14, 9.24], [-0.0, 6.22, 9.25], [2.07, 6.22, 11.19], [-0.0, 4.15, 11.31], [2.07, 6.22, 13.81], [0.0, 4.14, 13.93], [2.07, 6.22, 15.88], [0.0, 6.22, 15.88], [-6.22, 12.43, 15.88], [4.14, 8.29, 17.83], [2.07, 6.22, 17.95], [0.08, 4.18, 20.45], [2.07, 6.21, 20.59], [0.03, 4.13, 22.52], [-6.22, 12.41, 22.62], [0.01, 6.21, 22.69], [2.04, 6.21, 24.57], [3.86, 8.5, 24.87], [-0.0, 8.29, 7.2], [-2.07, 2.07, 7.3], [-0.0, 8.29, 9.24], [2.07, 8.29, 9.24], [-0.0, 10.36, 9.25], [2.07, 10.36, 11.19], [-0.0, 8.29, 11.31], [-2.07, 2.07, 13.81], [0.0, 8.29, 13.93], [-2.07, 2.07, 15.88], [0.0, 10.36, 15.88], [2.07, 8.29, 15.88], [0.0, 4.14, 17.83], [-2.07, 2.07, 17.95], [0.02, 8.2, 20.45], [2.1, 10.33, 20.56], [0.0, 8.29, 22.53], [2.05, 8.3, 22.57], [0.0, 10.36, 22.38], [-2.21, 2.24, 24.38], [0.05, 3.93, 24.8], [0.42, 3.27, 37.53], [0.23, 5.08, 35.1], [0.43, 3.27, 32.54], [0.2, 5.07, 30.02], [0.24, 3.69, 26.82], [-1.3, 6.03, 37.53], [-1.5, 7.84, 35.1], [-1.3, 6.03, 32.54], [-1.54, 7.94, 29.97], [-1.46, 6.02, 27.78], [-3.03, 8.8, 37.53], [-3.22, 10.61, 35.1], [-3.02, 8.79, 32.54], [-3.42, 10.47, 29.92], [-3.35, 8.58, 26.86], [-4.76, 11.56, 37.53], [-4.95, 13.37, 35.1], [-4.75, 11.55, 32.54], [-4.88, 13.31, 30.04], [-4.56, 11.98, 26.86], [3.19, 8.8, 37.53], [-1.15, 2.32, 35.1], [3.19, 8.79, 32.54], [-1.05, 2.26, 29.89], [3.56, 8.69, 26.87], [-2.68, 3.27, 37.53], [-2.88, 5.08, 35.1], [-2.68, 3.27, 32.54], [-2.91, 5.01, 30.13], [-2.78, 3.21, 27.71], [-4.41, 6.03, 37.53], [-4.6, 7.84, 35.1], [-4.4, 6.03, 32.54], [-4.55, 7.69, 30.06], [-4.42, 5.85, 27.74], [-6.14, 8.8, 37.53], [-6.33, 10.61, 35.1], [-6.13, 8.79, 32.54], [-6.4, 10.77, 30.09], [-6.07, 9.0, 27.89], [1.8, 6.03, 37.53], [1.61, 7.84, 35.1], [1.81, 6.03, 32.54], [1.55, 7.95, 29.97], [1.89, 6.1, 27.77], [0.08, 8.8, 37.53], [-0.12, 10.61, 35.1], [0.09, 8.79, 32.54], [-0.1, 10.51, 30.1], [-0.03, 8.61, 26.86], [-1.65, 11.56, 37.53], [-1.84, 13.37, 35.1], [-1.64, 11.55, 32.54], [-1.84, 13.25, 30.11], [-1.64, 11.34, 27.76], [-3.38, 14.32, 37.53], [-7.71, 7.84, 35.1], [-3.37, 14.32, 32.54], [-7.8, 7.88, 30.08], [-3.26, 14.46, 27.83]], "largest_force_eV_per_A": 0.056}, "notes_on_the_results": {"warnings": ["The slab of Ba₂SnO₄ carries a field, by which its levels are put 0.24 eV lower at the interface than in its middle. The values are less sure for that."]}, "run_times": ["structure search with the learned potential PET-MAD and D3 (186 atoms): 463 s on 16 vCPUs (AMD EPYC).", "r²SCAN+rVV10 potentials and edges of a bulk crystal in our DFT code (7 atoms): 5 s on 16 vCPUs (AMD EPYC).", "HSE06 band edges of a bulk crystal in our DFT code (7 atoms): 8 s on 16 vCPUs (Intel Xeon).", "r²SCAN+rVV10 relaxation of a slab in our DFT code, 2 runs (186 atoms): 2,982 to 5,998 s each on 16 vCPUs (AMD EPYC).", "r²SCAN+rVV10 single point of a slab in our DFT code (186 atoms): 8,231 s on 60 vCPUs (Intel Xeon).", "r²SCAN+rVV10 relaxation of a slab in our DFT code, 2 runs (60 to 126 atoms): 60 to 167 s each on 16 vCPUs (AMD EPYC).", "r²SCAN+rVV10 single point of a slab in our DFT code, 2 runs (60 to 126 atoms): 99 to 153 s each on 16 vCPUs (AMD EPYC)."]}